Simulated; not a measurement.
{"material": "amorphous Si₉₁La₉ oxynitride with 6% N", "family": "silicate, aluminate and oxynitride glasses", "design": {"Al": 0, "Mg": 0, "Sr": 0, "La": 9, "Y": 0, "Sc": 0, "Ta": 0, "Ti": 0, "nitrogen": 6}, "nominal_atomic_percent": {"Si": 31.4, "La": 3.11, "O": 61.56, "N": 3.93}, "method": "One small cell of this glass, which a learned potential quenched from the melt. r²SCAN in the DFT code relaxed the atoms without spin, in a cell whose volume the potential had set, and HSE06 was run on the result. A gap lies between a cell's highest filled and lowest empty levels at Γ, so tail and defect states count. The formation energy is from the elements' crystals and O₂ and N₂ molecules, with no correction. The quench is many orders of magnitude faster than any real melt's, and the glass has no hydrogen or pores, so a deposited film may be denser or lighter. This composition may crystallise, unmix or lose nitrogen when it is really melted.", "check_against_measurements": "None of these values has been checked against measurements.", "atoms_in_the_cell": {"La": 3, "N": 3, "O": 50, "Si": 25}, "shows_crystalline_order": false, "formation_energy_ev_per_atom": -2.849, "r2scan_gap_ev": 3.527, "hse06_gap_ev": 4.963, "relaxation": {"converged": true, "steps": 9, "energy_change_ev": -0.131, "largest_force_left_ev_per_angstrom": 0.036}, "structure_from_the_learned_potential": {"cubic_cell_side_angstrom": 10.664, "positions_angstrom": {"La": [[5.575, 4.787, 6.746], [3.547, 2.947, 3.741], [9.601, 9.549, 1.603]], "N": [[7.758, 8.377, 3.729], [7.782, 3.632, 6.04], [5.589, 2.265, 5.345]], "O": [[2.554, 9.625, 6.032], [0.93, 4.94, 9.667], [6.954, 8.303, 6.29], [7.465, 3.14, 0.79], [1.514, 5.579, 6.9], [8.412, 1.129, 5.207], [2.988, 8.948, 0.914], [6.77, 5.36, 10.294], [1.772, 3.235, 8.079], [6.753, 9.501, 8.87], [3.548, 4.698, 5.399], [9.019, 9.934, 10.162], [9.294, 7.258, 5.674], [7.733, 7.808, 0.046], [3.256, 2.164, 10.182], [1.3, 0.203, 1.508], [8.689, 7.92, 8.243], [3.183, 1.397, 5.726], [10.337, 7.219, 3.205], [10.017, 4.268, 7.615], [4.515, 6.306, 8.049], [2.099, 6.762, 1.936], [2.634, 7.116, 9.86], [6.319, 6.669, 1.914], [1.376, 5.419, 4.141], [0.456, 8.195, 0.522], [2.667, 9.507, 3.477], [0.276, 5.028, 1.728], [9.245, 9.794, 6.601], [7.268, 2.319, 3.337], [5.942, 6.501, 4.571], [7.682, 3.54, 8.71], [8.235, 5.722, 3.588], [0.488, 2.723, 0.571], [4.178, 8.957, 8.674], [4.92, 8.891, 4.685], [9.806, 1.092, 2.248], [5.138, 7.361, 10.418], [5.155, 0.446, 10.077], [9.292, 4.598, 10.505], [9.272, 1.756, 7.527], [1.579, 2.351, 2.97], [2.343, 0.762, 8.033], [0.5, 0.746, 6.001], [5.955, 4.377, 2.889], [2.833, 7.279, 5.157], [3.797, 0.58, 1.755], [4.259, 2.641, 7.759], [5.15, 2.479, 1.432], [5.179, 0.29, 7.365]], "Si": [[1.969, 7.705, 0.562], [7.294, 2.351, 5.019], [0.849, 6.124, 2.755], [4.68, 1.572, 6.53], [6.497, 6.798, 0.331], [0.136, 4.294, 0.289], [8.712, 3.309, 7.399], [8.553, 8.333, 6.676], [7.808, 4.131, 10.22], [0.88, 4.587, 8.058], [4.094, 7.386, 9.172], [6.557, 3.033, 2.102], [9.528, 0.694, 6.313], [8.908, 7.174, 4.066], [6.645, 5.828, 3.238], [2.308, 5.769, 5.467], [8.097, 8.848, 9.468], [2.665, 10.099, 1.963], [5.288, 10.114, 8.759], [2.03, 0.423, 6.452], [3.284, 8.8, 4.83], [2.874, 2.209, 8.595], [0.572, 1.695, 1.882], [4.364, 1.398, 0.453], [6.402, 8.162, 4.744]]}}, "structure_relaxed_by_dft": {"cubic_cell_side_angstrom": 10.664, "positions_angstrom": {"La": [[5.54, 4.789, 6.713], [3.533, 2.892, 3.747], [9.571, 9.582, 1.572]], "N": [[7.724, 8.363, 3.731], [7.739, 3.599, 6.064], [5.587, 2.206, 5.324]], "O": [[2.564, 9.593, 6.079], [0.996, 4.921, 9.655], [6.933, 8.22, 6.304], [7.534, 3.235, 0.83], [1.52, 5.588, 6.902], [8.419, 1.108, 5.19], [2.988, 9.008, 0.92], [6.828, 5.405, 10.227], [1.797, 3.23, 8.025], [6.743, 9.485, 8.866], [3.499, 4.682, 5.354], [9.03, 9.969, 10.099], [9.297, 7.263, 5.665], [7.751, 7.857, 0.061], [3.261, 2.186, 10.176], [1.258, 0.201, 1.584], [8.67, 7.89, 8.247], [3.164, 1.364, 5.735], [10.298, 7.257, 3.177], [10.034, 4.26, 7.617], [4.48, 6.27, 8.073], [2.111, 6.846, 2.001], [2.647, 7.105, 9.925], [6.353, 6.646, 1.885], [1.312, 5.466, 4.153], [0.46, 8.196, 0.55], [2.696, 9.545, 3.504], [0.339, 5.063, 1.714], [9.175, 9.787, 6.62], [7.263, 2.307, 3.327], [5.916, 6.48, 4.549], [7.736, 3.523, 8.737], [8.236, 5.713, 3.598], [0.504, 2.747, 0.586], [4.156, 8.912, 8.658], [4.925, 8.896, 4.72], [9.756, 1.148, 2.233], [5.166, 7.369, 10.404], [5.095, 0.403, 10.069], [9.348, 4.661, 10.487], [9.293, 1.753, 7.506], [1.561, 2.378, 2.98], [2.337, 0.747, 8.053], [0.49, 0.674, 6.013], [5.955, 4.378, 2.888], [2.851, 7.269, 5.146], [3.761, 0.649, 1.772], [4.272, 2.599, 7.749], [5.215, 2.465, 1.37], [5.169, 0.235, 7.342]], "Si": [[1.976, 7.755, 0.601], [7.295, 2.321, 5.01], [0.836, 6.183, 2.756], [4.678, 1.527, 6.518], [6.535, 6.816, 0.305], [0.183, 4.317, 0.287], [8.723, 3.296, 7.4], [8.535, 8.301, 6.684], [7.871, 4.174, 10.216], [0.895, 4.58, 8.049], [4.084, 7.36, 9.193], [6.58, 3.056, 2.096], [9.508, 0.668, 6.317], [8.89, 7.183, 4.06], [6.657, 5.831, 3.226], [2.279, 5.772, 5.45], [8.116, 8.857, 9.456], [2.651, 10.138, 1.987], [5.27, 10.072, 8.75], [2.015, 0.391, 6.477], [3.29, 8.799, 4.849], [2.877, 2.205, 8.584], [0.535, 1.715, 1.904], [4.362, 1.392, 0.443], [6.393, 8.136, 4.752]]}}, "run_times": ["a learned potential's quench at 7 K/ps in LAMMPS, 4 melts to a run, 4 runs (400 atoms): 4,103 to 4,232 s each on 4 vCPUs (AMD EPYC).", "a learned potential's quench of 6 small cells in LAMMPS (81 atoms): 231 s on 4 vCPUs (AMD EPYC).", "r²SCAN relaxation, 6 runs (79 to 81 atoms): 38 to 100 s each on 16 vCPUs (Intel Xeon).", "r²SCAN single point, 6 runs (79 to 81 atoms): 9 to 22 s each on 16 vCPUs (AMD EPYC, Intel Xeon).", "HSE06 single point, 6 runs (79 to 81 atoms): 18 to 40 s each on 16 vCPUs (Intel Xeon)."]}